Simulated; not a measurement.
{"formula": "Ba2PAt", "space_group": "R-3m", "property": "band gap", "method": {"name": "HSE06, without phonons or spin–orbit coupling, but for the values that name the coupling", "program": "dft", "known_error": "In our tests on 150 semiconductors to which it gave 1 to 4 eV, HSE06 missed the measured gap by 0.3 eV on average, and was up to about 1 eV too narrow in ionic ones."}, "notes": ["The change that spin–orbit coupling makes to the gap is from HSE06 made self-consistent with it.", "In our tests on 16 gaps under 4 eV, HSE06 with the coupling was 0.2 eV narrower than measured on average, and it can be 1 eV narrower in an ionic crystal.", "Coordinates of k are in the reciprocal axes of the conventional cell.", "The remaining notes are on the crystal's structure and ground state.", "Nearly all the compounds of At from which the hull is built are copies of like elements' compounds, so a missing competing phase is likelier than usual.", "Spin–orbit coupling, left out unless a result names it, is strong in At. In our r²SCAN tests it raised four astatides' formation energies by 0.2 eV per At atom, lowered KAtF₄'s by as much, and narrowed the astatides' gaps by up to 0.9 eV."], "structure": {"cell": {"a": 4.747, "c": 25.259}, "sites": [["Ba", "6c", 0, 0, 0.268], ["P", "3a", 0, 0, 0], ["At", "3b", 0, 0, 0.5]], "relaxed_in": "r²SCAN+rVV10", "starting_structure": "a guess, made by putting other elements into another crystal's structure, with its cell estimated from like compounds, by learned potentials and a fit to DFT's volumes"}, "values": {"band_gap_eV": 1.97, "gap_type": "direct", "valence_top_at": "zone-boundary point k = (0, 0.5, 1)", "conduction_bottom_at": "zone-boundary point k = (0, 0.5, 1)", "least_direct_gap_eV": 1.97, "band_gap_with_spin_orbit_eV": 1.91, "least_direct_gap_with_spin_orbit_eV": 1.91}, "ground_state": {"method": "r²SCAN+rVV10", "program": "dft", "energy_above_hull_meV_per_atom": 0, "band_gap_eV": 1.52, "band_gap_with_spin_orbit_eV": 1.48, "magnetic_order": "none"}, "run_times": {"this_property": ["HSE06 single point with band energies, 2 runs (4 atoms): 14 s (25 k-points, bands at 1 k-point) and 27 s (64 k-points, bands at 2 k-points) on 16 vCPUs (Intel Xeon).", "HSE06+SOC single point with band energies (4 atoms, 25 k-points, bands at 1 k-point): 65 s on 16 vCPUs (Intel Xeon).", "Together these used 28 vCPU-minutes."]}}